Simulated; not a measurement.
{"title": "Cl dissolved in ε-TaN, between its sites and at its vacancies", "series": ["Cl in conducting nitrides, at vacancies", "Cl in conducting nitrides, between the sites", "Light impurities in ε-TaN, at N vacancies", "Light impurities in ε-TaN, at Ta vacancies", "Light impurities in ε-TaN, between the sites"], "method": "Plane-wave PAW DFT in VASP 6.6.1, in a neutral periodic cell of the ideal crystal, of fixed size, with no spin–orbit coupling. The supercells have no spin, though PBEsol tested the guest's main structures for a moment. The learned potentials PET-OMat-S 1.0 and PET-MAD-S 1.6 proposed structures and shaped the optimiser's steps, and give none of the values. r²SCAN relaxed them with quicker settings: a coarse 2×2×2 k-mesh, a smearing of 0.2 eV, a cutoff of 400 eV, and softer PAW datasets, some with fewer semicore shells. Those also gave the guest's force constants, by central differences with the host held still. Its final energies are single points at 500 eV, with the recommended or harder datasets, on a 6×6×5 mesh in the coarse mesh's density (Harris's energy), extrapolated from a smearing of 0.1 eV to none. For those each structure was given any symmetry that it had within 0.1 Å, and stretched to those datasets' lattice, which was relaxed at 800 eV. r²SCAN+rVV10, PBEsol and RPBE gave single points at those structures on the coarse mesh, stretched to each one's own lattice (for r²SCAN+rVV10 only to first order, by the pressure), and take r²SCAN's correction for the mesh and its force constants. Each relaxed its own gases and elements.", "search": "Each potential relaxed the guest from starts all over the crystal and within 2.8 Å of each vacancy, and shook the lowest forms. Forms with a neighbour of another element in the vacancy, and the guest at that neighbour's site, were also sought. r²SCAN screened the unlike low ones by single points, and relaxed the likeliest. A lower form can be missed, and the guest meets no other defect or guest. Twenty random cases were searched again, harder and from another seed but with the same potentials. They gave no lower interstitial, and one trap that was 0.04 eV lower. ", "definitions": "A solution energy is that of putting one guest atom in the crystal, in the lowest form found, and is positive where that costs energy. It's static unless it has the zero-point energies, of the guest and the gas alone. At a vacancy the guest may take the empty site or lie beside it, and the removed atom joins its own pure element (N₂ gas; body-centred cubic Ta), so those energies are lower in a crystal that is poor in that element, and the sites are not for one equilibrium. A binding energy is that gained when an interstitial guest meets a vacancy that is already there. A solubility is the guests per host atom in equilibrium with 1 bar of each named gas, for an ideal gas and guests that don't meet. Above about −2 it only says how far the guest's activity must fall for the solution to be dilute, and any compound that the guest forms with the host would cap it. Values at a temperature count the guest's own harmonic vibrations and its equivalent places, but not the host's vibrations, expansion, melting or changes of phase, which can be worth a decade or two. A relaxation volume is the defect's swelling of the crystal at a fixed shape: the rise in the cell's pressure times its volume, over the bulk modulus for an even scaling of the perfect crystal. A free crystal's can differ much where the crystal is anisotropic or its atoms shift under pressure, and a small one even in sign. The strain energy is roughly what the even swelling would release, and hasn't been taken off.", "known_errors": "We found no sound measurement for this sort of guest and host, so these values are unchecked. In tests, a still finer mesh moved solution and binding energies by up to 0.07 eV (6%) in eight cases, harder datasets at 600 eV by up to 0.04 eV (1%) in six, and a self-consistent density moved five solution energies by up to 0.03 eV (1%). Seventeen metals' vacancies were within 3% of a second program's. The fine mesh's own correction can be 0.6 eV (20 to 60%), so the other methods, which borrow it, aren't wholly independent. The cell's size wasn't tested. Relaxation volumes come from the coarse mesh, and were up to 12% off for five interstitials, and probably about 20% for copper's vacancy, though one doubtful test gave 50%.", "doubts": ["Some of these results are doubtful; see the notes after them."], "host": {"name": "ε-TaN", "structure": "the hexagonal ε phase", "space_group": "P-62m (189)", "r²SCAN lattice constants, Å": [5.209, 5.209, 2.912], "r²SCAN bulk modulus, under a uniform stretch with no relaxation, GPa": 334, "supercell": "96 sites, about 10 Å or more from their images", "formation energy, eV per atom": {"r²SCAN": -1.33, "r²SCAN+rVV10": -1.4, "PBEsol": -1.34, "RPBE": -0.98}, "r²SCAN mean Bader charges, e": {"Ta": 1.67, "N": -1.67}}, "forms": {"as an interstitial": {"solution energy, eV": {"from Cl₂ gas": {"static": {"r²SCAN": 6.63, "r²SCAN+rVV10": 6.48, "PBEsol": 6.38, "RPBE": 6.81}, "with zero-point energies": {"r²SCAN": 6.69, "r²SCAN+rVV10": 6.54, "PBEsol": 6.44, "RPBE": 6.87}}, "from HCl, leaving H₂": {"static": {"r²SCAN": 7.61, "r²SCAN+rVV10": 7.44, "PBEsol": 7.32, "RPBE": 7.72}, "with zero-point energies": {"r²SCAN": 7.64, "r²SCAN+rVV10": 7.47, "PBEsol": 7.34, "RPBE": 7.75}}}, "agreement": "r²SCAN, r²SCAN+rVV10, PBEsol and RPBE put the static solution energy from Cl₂ gas from 6.38 to 6.81 eV, a spread of 6% of r²SCAN's value.", "log₁₀ of the solubility in this form": {"under Cl₂": {"100 °C": {"r²SCAN": -95.2, "r²SCAN+rVV10": -93.1, "PBEsol": -91.7, "RPBE": -97.6}, "400 °C": {"r²SCAN": -55.0, "r²SCAN+rVV10": -53.8, "PBEsol": -53.0, "RPBE": -56.2}, "800 °C": {"r²SCAN": -36.2, "r²SCAN+rVV10": -35.5, "PBEsol": -34.9, "RPBE": -37.0}}, "under HCl and H₂": {"100 °C": {"r²SCAN": -108.5, "r²SCAN+rVV10": -106.3, "PBEsol": -104.5, "RPBE": -110.0}, "400 °C": {"r²SCAN": -62.5, "r²SCAN+rVV10": -61.3, "PBEsol": -60.3, "RPBE": -63.3}, "800 °C": {"r²SCAN": -41.1, "r²SCAN+rVV10": -40.3, "PBEsol": -39.6, "RPBE": -41.6}}}, "r²SCAN's lowest form": {"form": "The guest is on a site of N, 0.22 Å from its centre. An atom of N (2.5 Å from the guest) lies off the sites, or shares one.", "guest's nearest atoms' distances, Å": {"Ta": [2.21, 2.38, 2.38, 2.42, 2.42], "N": [2.5, 2.77, 2.77]}, "guest's Bader charge, e": -0.91, "guest's Bader volume, Å³": 14.0, "quanta of the guest's vibrations, meV": [43, 47, 62], "relaxation volume, Å³": 17.1, "strain energy of the fixed cell, eV": 0.28, "atoms around the guest (x y z from it, Å)": "Ta -2.21 0.00 -0.01; Ta 0.85 1.63 1.52; Ta 0.85 -1.63 1.52; Ta 0.86 1.65 -1.55; Ta 0.86 -1.65 -1.55; N 2.04 0.00 -1.45; N -0.23 2.76 -0.01; N -0.23 -2.76 -0.01; N 0.22 0.00 2.88; N 0.15 0.00 -2.98; N 2.40 1.86 0.05; N 2.40 -1.86 0.05; Ta 3.40 0.00 0.03; Ta -1.83 0.00 2.90; N -2.94 1.85 -0.02; N -2.94 -1.85 -0.02; Ta -1.86 0.00 -2.95"}, "other low forms": [{"static energy over that form, eV": {"r²SCAN": 0.09, "r²SCAN+rVV10": 0.09, "PBEsol": 0.05, "RPBE": 0.08}, "in r²SCAN": {"form": "The guest is on a site of N, 0.16 Å from its centre. An atom of N (2.3 Å from the guest) lies off the sites, or shares one.", "guest's nearest atoms' distances, Å": {"Ta": [2.27, 2.28, 2.35, 2.37, 2.46], "N": [2.34, 2.71, 2.81, 2.82, 2.9, 2.93]}, "guest's Bader charge, e": -0.9, "guest's Bader volume, Å³": 13.6, "quanta of the guest's vibrations, meV": [48, 52, 60], "relaxation volume, Å³": 16.9, "strain energy of the fixed cell, eV": 0.27, "atoms around the guest (x y z from it, Å)": "Ta -2.27 -0.11 -0.08; Ta 0.73 1.59 1.46; N -1.31 -1.21 -1.52; Ta 0.70 -1.73 1.43; Ta 0.71 1.54 -1.65; Ta 0.68 -1.71 -1.63; N -0.36 2.69 -0.10; N 0.10 -0.08 2.81; N 2.24 1.70 -0.11; N 2.21 -1.88 -0.11; N -0.34 -2.91 -0.05; N 0.14 -0.03 -3.08; Ta 3.25 -0.09 -0.10; Ta -1.96 -0.09 2.81"}}]}, "at the N vacancy": {"solution energy, with the making of the vacancy, eV": {"from Cl₂ gas": {"static": {"r²SCAN": 6.76, "r²SCAN+rVV10": 6.73, "PBEsol": 6.51, "RPBE": 6.42}, "with zero-point energies": {"r²SCAN": 6.82, "r²SCAN+rVV10": 6.79, "PBEsol": 6.57, "RPBE": 6.48}}, "from HCl, leaving H₂": {"static": {"r²SCAN": 7.73, "r²SCAN+rVV10": 7.7, "PBEsol": 7.45, "RPBE": 7.33}, "with zero-point energies": {"r²SCAN": 7.76, "r²SCAN+rVV10": 7.73, "PBEsol": 7.48, "RPBE": 7.36}}}, "binding energy, eV": {"static": {"r²SCAN": 3.6, "r²SCAN+rVV10": 3.63, "PBEsol": 3.5, "RPBE": 3.26}, "with zero-point energies": {"r²SCAN": 3.6, "r²SCAN+rVV10": 3.63, "PBEsol": 3.49, "RPBE": 3.25}}, "log₁₀ of the vacancies per host atom that would trap half of the guests": {"100 °C": {"r²SCAN": -48.6, "r²SCAN+rVV10": -49.0, "PBEsol": -47.1, "RPBE": -43.9}, "400 °C": {"r²SCAN": -26.8, "r²SCAN+rVV10": -27.0, "PBEsol": -25.9, "RPBE": -24.2}, "800 °C": {"r²SCAN": -16.7, "r²SCAN+rVV10": -16.8, "PBEsol": -16.1, "RPBE": -15.0}}, "in r²SCAN": {"form": "The guest is on a site of N, 0.13 Å from its centre.", "guest's nearest atoms' distances, Å": {"Ta": [2.23, 2.36, 2.36, 2.36, 2.36], "N": [2.78, 2.78, 2.89, 2.89]}, "guest's Bader charge, e": -0.99, "guest's Bader volume, Å³": 14.1, "quanta of the guest's vibrations, meV": [47, 51, 57], "relaxation volume, Å³": 11.1, "strain energy of the fixed cell, eV": 0.12}}}, "notes_on_the_results": {"doubts": ["The fixed cell holds 0.28 eV of strain with the lowest interstitial, and in a larger one its energy would probably be lower by half of that or more."]}, "run_times": ["a perfect crystal, relaxed in r²SCAN in VASP, 3 runs (1 to 6 atoms): 60 to 465 s each on 32 vCPUs (AMD EPYC).", "a perfect crystal, relaxed in PBEsol in VASP, 2 runs (1 to 6 atoms): 65 to 263 s each on 32 vCPUs (Intel Xeon).", "a perfect crystal, relaxed in RPBE in VASP, 2 runs (1 to 6 atoms): 53 to 246 s each on 32 vCPUs (AMD EPYC).", "a perfect crystal, relaxed in r²SCAN+rVV10 in VASP, 2 runs (1 to 6 atoms): 73 to 305 s each on 32 vCPUs (AMD EPYC).", "a reference gas, relaxed in r²SCAN in VASP, with its vibrations, 4 runs (2 atoms): 197 to 351 s each on 16 vCPUs (AMD EPYC).", "a reference gas, relaxed in PBEsol in VASP, with its vibrations, 4 runs (2 atoms): 118 to 195 s each on 16 vCPUs (AMD EPYC).", "a reference gas, relaxed in RPBE in VASP, with its vibrations, 4 runs (2 atoms): 90 to 185 s each on 16 vCPUs (AMD EPYC).", "a reference gas, relaxed in r²SCAN+rVV10 in VASP, with its vibrations, 4 runs (2 atoms): 550 to 1,448 s each on 16 vCPUs (AMD EPYC).", "single points in r²SCAN and r²SCAN+rVV10 in VASP, with Bader charges by critic2, and r²SCAN's levels on the fine mesh, 10 runs (95 to 97 atoms): 1,438 to 8,437 s each on 32 vCPUs (AMD EPYC, Intel Xeon).", "a PBEsol single point in VASP, on the coarse mesh, 10 runs (95 to 97 atoms): 300 to 552 s each on 16 vCPUs (AMD EPYC, Intel Xeon).", "a RPBE single point in VASP, on the coarse mesh, 10 runs (95 to 97 atoms): 430 to 841 s each on 16 vCPUs (AMD EPYC, Intel Xeon).", "a search for forms and paths with the learned potential PET-OMat-S 1.0, which only proposes structures (97 atoms): 1,403 s on 8 vCPUs (AMD EPYC).", "a search for forms and paths with the learned potential PET-MAD-S 1.6, which only proposes structures (97 atoms): 1,679 s on 8 vCPUs (AMD EPYC).", "the choice of the next runs, with any further paths from the learned potential PET-OMat-S 1.0, 8 runs: 2 to 6 s each on 4 vCPUs (AMD EPYC, Intel Xeon).", "a r²SCAN single point in VASP, to screen a proposed structure, 64 runs (95 to 97 atoms): 285 to 678 s each on 16 vCPUs (AMD EPYC, Intel Xeon).", "a r²SCAN relaxation in VASP, with the guest's force constants, 5 runs (96 to 97 atoms): 1,100 to 2,015 s each on 32 vCPUs (AMD EPYC, Intel Xeon).", "a r²SCAN search for a saddle in VASP, with the guest's force constants and a descent to its ends, 3 runs (97 atoms): 1,148 to 4,605 s each on 32 vCPUs (AMD EPYC, Intel Xeon).", "a r²SCAN search for a saddle in VASP, from an elastic band, with the guest's force constants and a descent to its ends (97 atoms): 11,260 s on 32 vCPUs (Intel Xeon).", "PBEsol single points in VASP, with and without spin, 4 runs (96 to 97 atoms): 943 to 1,480 s each on 16 vCPUs (AMD EPYC, Intel Xeon).", "a search for single sites' forms with the learned potential PET-MAD-S 1.6, which only proposes structures, 2 runs (95 atoms): 555 to 1,180 s each on 4 vCPUs (AMD EPYC).", "a search for single sites' forms with the learned potential PET-OMat-S 1.0, which only proposes structures, 2 runs (95 atoms): 402 to 789 s each on 4 vCPUs (AMD EPYC, Intel Xeon).", "a r²SCAN relaxation in VASP, 2 runs (95 atoms): 585 to 725 s each on 32 vCPUs (AMD EPYC, Intel Xeon).", "a search for the guest's forms at a vacancy with the learned potential PET-OMat-S 1.0, which only proposes structures, 4 runs (96 atoms): 180 to 346 s each on 8 vCPUs (AMD EPYC, Intel Xeon).", "a search for the guest's forms at a vacancy with the learned potential PET-MAD-S 1.6, which only proposes structures, 2 runs (96 atoms): 246 to 431 s each on 8 vCPUs (AMD EPYC)."]}